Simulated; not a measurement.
{"formula": "La12Mn5C15", "space_group": "P-62m", "property": "orbital make-up of the electronic states", "method": {"name": "r²SCAN, with Löwdin's projections of the states", "program": "our DFT code", "known_error": "In our tests on 61 crystals, our DFT code and VASP agreed within 0.05 eV on a centre and 1 point on a share nine times in ten, but another choice of orbitals often changes a share by 10 to 60% of itself, and typically moves a centre by 0.1 eV, or by 0.3 for an early metal's d and 0.7 for a metal's p."}, "notes": ["Our DFT code projects the states on free atoms' orbitals, made orthogonal by Löwdin's method, and our own script averages over energy, so counts and shares are approximate.", "A shell's centre is the mean energy of the middle 80% of its filled states, over all its element's atoms, and its marks are the means around their 10% and 90% points. Its count includes its share of the bonds, so a formally empty shell has one too.", "Energies are from the Fermi level, and states are counted down to −12 eV, or −17 for La 5d and C 2p. A shell may have gaps between its marks, so its centre is a mean and needn't be a level. Weight in a distant band can pull a mark far out, and the centre too.", "Densities of states are of both spins, and are converged to about 5%, except beside narrow peaks and in dips. Those at the Fermi level are averaged over about 0.1 eV, so beside a steep edge they take in its tail.", "The rest of the states lies in shells that aren't named, such as most elements' outer s, or in no orbital, as between the atoms. Most metals' empty p shells aren't projected on, so their neighbours' counts and shares take in part of that weight.", "The d shell of La is wide enough to take in part of the neighbours' states, so its weight in the filled states and at the Fermi level can be too high.", "The f shell of La is empty in the free atom, so its count is mixed in from other states, and its weight in the filled states and at the Fermi level depends much on the projection.", "The remaining notes are on the crystal's structure and ground state.", "r²SCAN can give a metal moments that are too large, or that the real one lacks, and can choose the wrong order."], "values": {"filled_shells": {"La 5d": {"electrons_per_atom": 2.0, "centre_eV": -2.83, "lower_mark_eV": null, "upper_mark_eV": -0.6}, "La 4f": {"electrons_per_atom": 0.2, "centre_eV": -2.16, "lower_mark_eV": -6.1, "upper_mark_eV": -0.5}, "Mn 3d": {"electrons_per_atom": 5.7, "centre_eV": -2.61, "lower_mark_eV": -5.2, "upper_mark_eV": -0.9}, "C 2p": {"electrons_per_atom": 3.1, "centre_eV": -3.27, "lower_mark_eV": -6.7, "upper_mark_eV": -1.4}}, "states_at_the_fermi_level_per_eV_per_atom": 0.2, "mean_states_per_eV_per_atom_in_ranges_from_the_fermi_level": {"−1.5 to 0 eV": 0.42, "−0.3 to 0 eV": 0.18, "0 to 0.3 eV": 0.48, "0 to 1.5 eV": 0.61}, "shares_at_the_fermi_level_percent": {"La 5d": 51, "Mn 3d": 21, "C 2p": 15, "La 4f": 6, "the rest": 6}, "states_at_the_fermi_level_per_eV_per_atom_of_its_element": {"La 5d": 0.28, "La 4f": 0.034, "Mn 3d": 0.27, "C 2p": 0.065}}, "structure": {"cell": {"a": 10.963, "c": 5.46}, "sites": [["La", "3f", 0.206, 0, 0], ["La", "3f", 0.5805, 0, 0], ["La", "6k", 0.1874, 0.4585, 0.5], ["Mn", "2c", "1/3", "2/3", 0], ["Mn", "3g", 0.8464, 0, 0.5], ["C", "3g", 0.1943, 0, 0.5], ["C", "3g", 0.5579, 0, 0.5], ["C", "3g", 0.6805, 0, 0.5], ["C", "6j", 0.1991, 0.4888, 0]], "relaxed_in": "r²SCAN", "starting_structure": "a guess, made by putting other elements into another crystal's structure, and relaxing or resizing it with learned potentials"}, "ground_state": {"method": "r²SCAN", "program": "our DFT code", "energy_above_hull_meV_per_atom": 16, "magnetic_order": "antiferromagnetic"}, "notes_on_the_results": {"notes": ["Part of La 5d lies far down, among the s bands, which pull its lower mark down to −8.9 eV, so that isn't given as a value.", "Within 1.5 eV of the Fermi level the density of states, per eV and atom and averaged over about 0.1 eV, is highest (0.88) at the upper end of that range. Within 1.5 eV of the Fermi level it is lowest (0.15) at −0.10 eV."]}, "run_times": {"this_property": ["Our DFT code, r²SCAN single point with density of states (64 atoms, 84 k-points, 288-point k-mesh for the density of states, spin-polarised): 2.5 h on 16 vCPUs (Intel Xeon)."]}}